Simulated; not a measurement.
{"formula": "Ba3LaTc2O9", "space_group": "P6_3/mmc", "property": "orbital make-up of the electronic states", "method": {"name": "r²SCAN, with Löwdin's projections of the states", "program": "our DFT code", "known_error": "In our tests on 61 crystals, our DFT code and VASP agreed within 0.05 eV on a centre and 1 point on a share nine times in ten, but another choice of orbitals often changes a share by 10 to 60% of itself, and typically moves a centre by 0.1 eV, or by 0.3 for an early metal's d and 0.7 for a metal's p."}, "notes": ["Our DFT code projects the states on free atoms' orbitals, made orthogonal by Löwdin's method, and our own script averages over energy, so counts and shares are approximate.", "A shell's centre is the mean energy of the middle 80% of its filled states, over all its element's atoms, and its marks are the means around their 10% and 90% points. Its count includes its share of the bonds, so a formally empty shell has one too.", "What a shell has below the lowest energy that is counted, as in the 2s bands of N, O and F, is left out, so its count can be short.", "Energies are from the Fermi level, and states are counted down to −12 eV, or −17 for Ba 5p. A shell may have gaps between its marks, so its centre is a mean and needn't be a level. Weight in a distant band can pull a mark far out, and the centre too.", "Densities of states are of both spins, and are converged to about 5%, except beside narrow peaks and in dips. Those at the Fermi level are averaged over about 0.1 eV, so beside a steep edge they take in its tail.", "The rest of the states lies in shells that aren't named, such as most elements' outer s, or in no orbital, as between the atoms. Most metals' empty p shells aren't projected on, so their neighbours' counts and shares take in part of that weight.", "The empty d shell of Ba is projected on for the shares, and not for the counts.", "The d shells of Ba and La are wide enough to take in part of the neighbours' states, so their weight in the filled states and at the Fermi level can be too high.", "The f shell of La is empty in the free atom, so its count is mixed in from other states, and its weight in the filled states and at the Fermi level depends much on the projection.", "These states are calculated without spin–orbit coupling, which would split Ba 5p.", "The remaining notes are on the crystal's structure and ground state.", "Without a U, r²SCAN can turn an insulating oxide or halide with moments into a metal.", "r²SCAN can give a metal moments that are too large, or that the real one lacks, and can choose the wrong order."], "caution": "The crystal's structure or ground state is in some doubt; see the notes after the results.", "values": {"filled_shells": {"Ba 5p": {"electrons_per_atom": 5.9, "centre_eV": -12.46, "lower_mark_eV": -12.7, "upper_mark_eV": -11.8}, "La 5d": {"electrons_per_atom": 1.3, "centre_eV": -3.86, "lower_mark_eV": -5.9, "upper_mark_eV": -1.4}, "La 4f": {"electrons_per_atom": 0.3, "centre_eV": -2.94, "lower_mark_eV": -4.8, "upper_mark_eV": -1.0}, "Tc 4d": {"electrons_per_atom": 4.7, "centre_eV": -4.18, "lower_mark_eV": -6.0, "upper_mark_eV": -0.2}, "O 2p": {"electrons_per_atom": 4.9, "centre_eV": -3.47, "lower_mark_eV": -5.6, "upper_mark_eV": -1.9}}, "states_at_the_fermi_level_per_eV_per_atom": 0.44, "mean_states_per_eV_per_atom_in_ranges_from_the_fermi_level": {"−1.5 to 0 eV": 0.22, "−0.3 to 0 eV": 0.58, "0 to 0.3 eV": 0.22, "0 to 1.5 eV": 0.11}, "shares_at_the_fermi_level_percent": {"Tc 4d": 55, "O 2p": 39, "Ba 5d": 3, "La 4f": 1, "the rest": 2}, "states_at_the_fermi_level_per_eV_per_atom_of_its_element": {"Ba 5d": 0.06, "La 5d": 0.033, "La 4f": 0.051, "Tc 4d": 1.8, "O 2p": 0.28}}, "structure": {"cell": {"a": 5.987, "c": 15.012}, "sites": [["Ba", "2b", 0, 0, 0.25], ["Ba", "4f", "1/3", "2/3", 0.1116], ["La", "2a", 0, 0, 0], ["Tc", "4f", "1/3", "2/3", 0.6675], ["O", "6h", 0.5072, 0.0144, 0.25], ["O", "12k", 0.178, 0.356, 0.5975]], "relaxed_in": "r²SCAN", "starting_structure": "a guess, made by putting other elements into another crystal's structure, and relaxing or resizing it with learned potentials"}, "ground_state": {"method": "r²SCAN", "program": "our DFT code", "energy_above_hull_meV_per_atom": 18, "magnetic_order": "antiferromagnetic"}, "notes_on_the_results": {"notes": ["Within 1.5 eV of the Fermi level the density of states, per eV and atom and averaged over about 0.1 eV, is highest (0.62) at −0.15 eV. It stays above half of that from −0.33 to +0.13 eV. Unaveraged, it is under 0.002, as in a gap or a very light band, from about +0.24 to +1.19 eV.", "The remaining notes are on the crystal's structure and ground state.", "The Tc ions lie on a symmetry axis and, by a rough count from the net moment, may have their d level partly filled. Uniform strains that split it led to no clearly lower state, but no run started from a Jahn–Teller distortion that alternates from ion to ion. So r²SCAN could have missed a gap that needs such a distortion, or an order of the orbitals or charges.", "The ground state's Fermi level lies about 0.2 eV below a gap of about 1.0 eV, with 2 holes between them for every 30 atoms."]}, "run_times": {"this_property": ["Our DFT code, r²SCAN single point with density of states, 2 runs (30 atoms, 147 k-points, 845-point k-mesh for the density of states, spin-polarised): 2.7 to 3.9 min each on 16 vCPUs (Intel Xeon).", "Of these, the runs added for the analysis of the shells (methods run: r²SCAN) used 43 vCPU-minutes.", "Of these, the runs added for the analysis of the Fermi level (methods run: r²SCAN) used 62 vCPU-minutes.", "A calculation may also rest on runs that weren't added for it."]}}